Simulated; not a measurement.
{"formula": "Zr4VSe8", "space_group": "C2/m", "property": "orbital make-up of the electronic states", "method": {"name": "r²SCAN, with Löwdin's projections of the states", "program": "our DFT code", "known_error": "In our tests on 61 crystals, our DFT code and VASP agreed within 0.05 eV on a centre and 1 point on a share nine times in ten, but another choice of orbitals often changes a share by 10 to 60% of itself, and typically moves a centre by 0.1 eV, or by 0.3 for an early metal's d and 0.7 for a metal's p."}, "notes": ["Our DFT code projects the states on free atoms' orbitals, made orthogonal by Löwdin's method, and our own script averages over energy, so counts and shares are approximate.", "A shell's centre is the mean energy of the middle 80% of its filled states, over all its element's atoms, and its marks are the means around their 10% and 90% points. Its count includes its share of the bonds, so a formally empty shell has one too.", "Energies are from the Fermi level, and states are counted down to −17 eV. A shell may have gaps between its marks, so its centre is a mean and needn't be a level. Weight in a distant band can pull a mark far out, and the centre too.", "Densities of states are of both spins, and are converged to about 5%, except beside narrow peaks and in dips. Those at the Fermi level are averaged over about 0.1 eV, so beside a steep edge they take in its tail.", "The rest of the states lies in shells that aren't named, such as most elements' outer s, or in no orbital, as between the atoms. Most metals' empty p shells aren't projected on, so their neighbours' counts and shares take in part of that weight.", "These states are calculated without spin–orbit coupling, which would split Se 4p.", "The remaining notes are on the crystal's structure and ground state.", "Without a U, r²SCAN can turn an insulating sulfide or selenide with moments into a metal, as r²SCAN did GaV₄S₈ in our tests, though most such metals had no gap in HSE06 either.", "r²SCAN can give a metal moments that are too large, or that the real one lacks, and can choose the wrong order."], "structure": {"cell": {"a": 12.539, "b": 7.535, "c": 8.982, "beta": 133.66}, "sites": [["Zr", "4g", 0, 0.2595, 0], ["Zr", "4i", 0.2588, 0, 0.5063], ["V", "2c", 0, 0, 0.5], ["Se", "4i", 0.0387, 0, 0.828], ["Se", "4i", 0.4513, 0, 0.1654], ["Se", "8j", 0.2031, 0.2455, 0.6681]], "relaxed_in": "r²SCAN", "starting_structure": "a guess, made by putting other elements into another crystal's structure, and relaxing or resizing it with learned potentials"}, "values": {"filled_shells": {"Zr 4d": {"electrons_per_atom": 2.8, "centre_eV": null, "lower_mark_eV": null, "upper_mark_eV": -0.6}, "V 3d": {"electrons_per_atom": 3.8, "centre_eV": -1.85, "lower_mark_eV": -4.6, "upper_mark_eV": -0.8}, "Se 4p": {"electrons_per_atom": 4.5, "centre_eV": -3.7, "lower_mark_eV": -5.3, "upper_mark_eV": -2.1}}, "states_at_the_fermi_level_per_eV_per_atom": 0.37, "mean_states_per_eV_per_atom_in_ranges_from_the_fermi_level": {"−1.5 to 0 eV": 0.27, "−0.3 to 0 eV": 0.39, "0 to 0.3 eV": 0.37, "0 to 1.5 eV": 0.57}, "shares_at_the_fermi_level_percent": {"Zr 4d": 71, "Se 4p": 15, "V 3d": 9, "the rest": 4}, "states_at_the_fermi_level_per_eV_per_atom_of_its_element": {"Zr 4d": 0.86, "V 3d": 0.45, "Se 4p": 0.093}}, "ground_state": {"method": "r²SCAN", "program": "our DFT code", "energy_above_hull_meV_per_atom": 0, "magnetic_order": "antiferromagnetic"}, "notes_on_the_results": {"notes": ["Part of Zr 4d lies far down, among the s bands, which pull its lower mark down to −9.4 eV, and can pull its centre too, which comes out at −3.60 eV, so neither is given as a value.", "Within 1.5 eV of the Fermi level the density of states, per eV and atom and averaged over about 0.1 eV, is highest (0.81) at −1.00 eV. It stays above half of that from −1.13 to −0.83 eV. Unaveraged, it is under 0.002, as in a gap or a very light band, from about −0.78 to −0.53 eV."]}, "run_times": {"this_property": ["Our DFT code, r²SCAN single point with density of states (26 atoms, 80 k-points, 576-point k-mesh for the density of states, spin-polarised): 6.5 min on 16 vCPUs (AMD EPYC)."]}}